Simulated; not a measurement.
{"series": "XPS lines: the vacancy at site 160 in a stack of amorphous HfO₂ on monolayer MoS₂, and in stacks of the same bonding, by the sheet's metal", "what_changes": "the sheet's metal. The atom with the hole differs too, as each member says", "about": "These values are gathered from the members' own records, and the series may have further members that aren't given here. A pair of members is compared in the methods that have both. The methods disagree on it if two put it in opposite orders, each by more than any stated margin, and it's otherwise too close to tell if one is within that margin. Signs are counted likewise. A percentage is null where the mean size is within the margin. Agreement between methods doesn't show that they're right.", "quantities": [{"quantity": "the change that the defect makes in an atom's Hf 4f binding energy, in eV, with the defect in charge +2", "methods_and_checks": [{"for": ["Mo: a vacancy of O (built at O160), 1.1 Å into the amorphous HfO₂ from interface 1: Hf69, 1.9 Å from the defect's centre, with bonds to six O", "Mo: a vacancy of O (built at O160), 1.1 Å into the amorphous HfO₂ from interface 1: Hf75, 2.5 Å from the defect's centre, with bonds to six O"], "about": "XPS binding energies by ΔSCF in VASP 6.6.1, with plane waves to 420 eV and PAW potentials, in the screened hybrid HSE06, the meta-GGA r²SCAN and the GGA PBEsol, each self-consistent. A binding energy is the total energy with one core electron taken from one atom, less the ground state's, with the atoms held. The valence electrons relax about the hole. The hole is spherical and has no spin, and the other core electrons are frozen, so there are no multiplets, spin–orbit splittings, satellites or widths. The structures were relaxed beforehand in our DFT code's HSE06 with D3(BJ). The runs have the one k-point (¼, ¼, ¼). The electron leaves the cell, and the hole's periodic images are removed by this study's own solution of Komsa and Pasquarello's model, with the layers' calculated optical permittivities. That leaves a lone hole at its nearest interface, with the thick layer on each side going on for ever, and with any layer of under 8.5 Å between them as it is. No layer has free carriers. That model has 0.9 Å of vacuum on each side of the monolayer, which best fitted the calculated potential about holes in such stacks. The defect has the lowest form that a search found near its site, from starts that were built by rule or proposed by learned potentials. It's named as it was built, and its bonds show what it became. Only a few of the added and near atoms have a hole. Most near ones were picked for a bond to an added atom or for the largest change of their potential in our DFT code, so they aren't typical. Each charge has the spin that a search for lower electronic states found in our DFT code, and keeps it with the hole. Of the charges that stayed at the defect, those given are up to three that HSE06 has lowest as the Fermi level crosses the gap of monolayer MoS₂, with the one at its top, and the neutral one of a bare O vacancy. None under −4 was tried, and those over +4 only for some impurities and added protons. The defect's own images are removed by that model too, with static permittivities, and its cell is lined up with the clean stack at the far atoms. Each binding energy is calculated as a difference from the same line in a gas. A shift uses no measured value. The valence edge of monolayer MoS₂ is the lone sheet's, at the layer's middle in the clean stack, in each functional's own bands, and a crystal's includes spin–orbit coupling. Its distance from this cell's last filled level is our DFT code's, with r²SCAN's for PBEsol. A measurement from the Fermi level is higher by that level's height over the edge. Against measurements, this study's HSE06 values (r²SCAN's at metals) were off on average by 0.32 eV (28.4%) in 55 shifts of atoms at interfaces or defects (with the right sign in 50 of the 51 of 0.3 eV or more), 0.33 eV (12.1%) in 16 shifts between layers (with the right sign in 16 of the 16 of 0.3 eV or more) and 0.42 eV (42% of a typical shift of 1 eV) in 38 lines counted from another element's or from a metal's Fermi level. Our marks are 25% with nine right signs in ten for each of the first two groups, and 0.5 eV for the third. By those, the first misses. Without GeO₂'s values, whose miss led us to change Ge's PAW file, the first group was 0.29 eV (26.6%) off, and the first misses. 49 more measured values have no calculated one. A measured peak's assignment to a bonding is itself often inferred, and some were measured on another shell, as Ga's and Ge's 3d. As a test of the frozen core, HSE06's shifts between gas molecules were set against all-electron ΔSCF in PySCF: Hf 4f was, on average over 3 shifts, 0.29 eV (21%) too large. Each value is one atom's, in one small model, and atoms of one bonding differ by a few tenths of an eV in a glass. The core is frozen but for the hole."}, {"for": ["W: a vacancy of O (built at O160), 1.1 Å into the amorphous HfO₂ from interface 1: Hf69, 1.9 Å from the defect's centre, with bonds to six O", "W: a vacancy of O (built at O160), 1.1 Å into the amorphous HfO₂ from interface 1: Hf75, 2.5 Å from the defect's centre, with bonds to six O"], "about": "XPS binding energies by ΔSCF in VASP 6.6.1, with plane waves to 420 eV and PAW potentials, in the screened hybrid HSE06, the meta-GGA r²SCAN and the GGA PBEsol, each self-consistent. A binding energy is the total energy with one core electron taken from one atom, less the ground state's, with the atoms held. The valence electrons relax about the hole. The hole is spherical and has no spin, and the other core electrons are frozen, so there are no multiplets, spin–orbit splittings, satellites or widths. The structures were relaxed beforehand in our DFT code's HSE06 with D3(BJ). The runs have the one k-point (¼, ¼, ¼). The electron leaves the cell, and the hole's periodic images are removed by this study's own solution of Komsa and Pasquarello's model, with the layers' calculated optical permittivities. That leaves a lone hole at its nearest interface, with the thick layer on each side going on for ever, and with any layer of under 8.5 Å between them as it is. No layer has free carriers. That model has 0.9 Å of vacuum on each side of the monolayer, which best fitted the calculated potential about holes in such stacks. The defect has the lowest form that a search found near its site, from starts that were built by rule or proposed by learned potentials. It's named as it was built, and its bonds show what it became. Only a few of the added and near atoms have a hole. Most near ones were picked for a bond to an added atom or for the largest change of their potential in our DFT code, so they aren't typical. Each charge has the spin that a search for lower electronic states found in our DFT code, and keeps it with the hole. Of the charges that stayed at the defect, those given are up to three that HSE06 has lowest as the Fermi level crosses the gap of monolayer WS₂, with the one at its top, and the neutral one of a bare O vacancy. None under −4 was tried, and those over +4 only for some impurities and added protons. The defect's own images are removed by that model too, with static permittivities, and its cell is lined up with the clean stack at the far atoms. Each binding energy is calculated as a difference from the same line in a gas. A shift uses no measured value. The valence edge of monolayer WS₂ is the lone sheet's, at the layer's middle in the clean stack, in each functional's own bands, and a crystal's includes spin–orbit coupling. Its distance from this cell's last filled level is our DFT code's, with r²SCAN's for PBEsol. A measurement from the Fermi level is higher by that level's height over the edge. Against measurements, this study's HSE06 values (r²SCAN's at metals) were off on average by 0.32 eV (28.4%) in 55 shifts of atoms at interfaces or defects (with the right sign in 50 of the 51 of 0.3 eV or more), 0.33 eV (12.1%) in 16 shifts between layers (with the right sign in 16 of the 16 of 0.3 eV or more) and 0.42 eV (42% of a typical shift of 1 eV) in 38 lines counted from another element's or from a metal's Fermi level. Our marks are 25% with nine right signs in ten for each of the first two groups, and 0.5 eV for the third. By those, the first misses. Without GeO₂'s values, whose miss led us to change Ge's PAW file, the first group was 0.29 eV (26.6%) off, and the first misses. 49 more measured values have no calculated one. A measured peak's assignment to a bonding is itself often inferred, and some were measured on another shell, as Ga's and Ge's 3d. As a test of the frozen core, HSE06's shifts between gas molecules were set against all-electron ΔSCF in PySCF: Hf 4f was, on average over 3 shifts, 0.29 eV (21%) too large. Each value is one atom's, in one small model, and atoms of one bonding differ by a few tenths of an eV in a glass. The core is frozen but for the hole."}], "members": [{"member": "Mo: a vacancy of O (built at O160), 1.1 Å into the amorphous HfO₂ from interface 1: Hf69, 1.9 Å from the defect's centre, with bonds to six O", "note": "With the defect in charge +2, the defect has rebonded, and left the site at which it was built.", "HSE06": 0.97, "r²SCAN": 0.92, "PBEsol": 0.86}, {"member": "Mo: a vacancy of O (built at O160), 1.1 Å into the amorphous HfO₂ from interface 1: Hf75, 2.5 Å from the defect's centre, with bonds to six O", "note": "With the defect in charge +2, the defect has rebonded, and left the site at which it was built.", "HSE06": 0.96, "r²SCAN": 0.89, "PBEsol": 0.83}, {"member": "W: a vacancy of O (built at O160), 1.1 Å into the amorphous HfO₂ from interface 1: Hf69, 1.9 Å from the defect's centre, with bonds to six O", "note": "With the defect in charge +2, the defect has rebonded, and left the site at which it was built; O95 lies 1.6 Å from its own site in the clean stack.", "HSE06": 0.98, "r²SCAN": 0.93, "PBEsol": 0.87}, {"member": "W: a vacancy of O (built at O160), 1.1 Å into the amorphous HfO₂ from interface 1: Hf75, 2.5 Å from the defect's centre, with bonds to six O", "note": "With the defect in charge +2, the defect has rebonded, and left the site at which it was built; O95 lies 1.6 Å from its own site in the clean stack.", "HSE06": 0.97, "r²SCAN": 0.9, "PBEsol": 0.84}], "agreement": {"margin": 0.1, "all methods": {"on_each_member's_sign": {"agree": 4, "disagree": 0}, "on_each_pair's_order": {"agree": 0, "disagree": 0, "too_close_to_tell": 6}}, "r²SCAN against HSE06": {"on_each_member's_sign": {"agree": 4, "disagree": 0}, "on_each_pair's_order": {"agree": 0, "disagree": 0, "too_close_to_tell": 6}, "mean_difference": -0.06, "mean_absolute_difference_as_percent_of_the_mean_size": 6.2, "mean_absolute_difference_in_changes_between_members_as_percent_of_their_mean_size": null}, "PBEsol against HSE06": {"on_each_member's_sign": {"agree": 4, "disagree": 0}, "on_each_pair's_order": {"agree": 0, "disagree": 0, "too_close_to_tell": 6}, "mean_difference": -0.12, "mean_absolute_difference_as_percent_of_the_mean_size": 12.4, "mean_absolute_difference_in_changes_between_members_as_percent_of_their_mean_size": null}}}]}